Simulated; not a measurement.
{"title": "AsHC(CH₃)₃* → AsH* + H* + CH₂C(CH₃)₂(g), at two bonded surface atoms (In–AsHC(CH₃)₃ and As–H) on InAs(110)", "sort": "β-hydride elimination", "series": [{"series": "β-hydride elimination, as the crystal changes (reaction: AsHC(CH₃)₃* → AsH* + H* + CH₂C(CH₃)₂(g); face: (110); cover of the other sites: none; site: two bonded surface atoms; other atom's group: H)", "what_changes": "the crystal", "here": "InAs, at two bonded surface atoms (In–AsHC(CH₃)₃ and As–H)"}, {"series": "β-hydride elimination, as the reaction changes (crystal: InAs; face: (110); cover of the other sites: none; site: two bonded surface atoms; other atom's group: H)", "what_changes": "the reaction", "here": "AsHC(CH₃)₃* → AsH* + H* + CH₂C(CH₃)₂(g), at two bonded surface atoms (In–AsHC(CH₃)₃ and As–H)"}], "method": "The structures were to be converged with r²SCAN+rVV10 on a slab, in the DFT code, after any search for them with a learned potential.", "no_result": "It reacted in another way first. Nor did the potential find a product that holds together.", "run_times": ["relaxations with the learned potential PET-MAD and D3(BJ) (88 atoms): 59 s on 8 vCPUs (AMD EPYC).", "search for the step's paths with the learned potential PET-MAD and D3(BJ) (88 atoms): 1,564 s on 16 vCPUs (AMD EPYC).", "r²SCAN+rVV10 relaxation, with the learned potential PET-MAD choosing the steps (88 atoms): 226 s on 16 vCPUs (Intel Xeon).", "r²SCAN+rVV10 single point, with a search for lower electronic states (88 atoms): 246 s on 16 vCPUs (Intel Xeon 6975P-C).", "r²SCAN+rVV10 search for saddles and their ends in the DFT code, with the learned potential PET-MAD choosing the steps (88 atoms): 10,738 s on 16 vCPUs (Intel Xeon).", "search for the lowest product with the learned potential PET-MAD and D3(BJ) (88 atoms): 287 s on 16 vCPUs (AMD EPYC)."]}